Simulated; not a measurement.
{"formula": "CdIrCl6", "space_group": "C2", "property": "magnetic ordering temperature, exchange couplings and magnons", "method": {"name": "r²SCAN linear response, with a classical Monte Carlo", "program": "The DFT code and UppASD 6.0.2"}, "notes": ["These values belong to the calculated collinear order, which may well not be the real one, and another order would have others.", "The spins are turned slightly, with all the electrons free to relax, and the energy is mapped on E = −Σ J e·e over pairs of unit vectors, so a positive J favours parallel spins.", "The Curie–Weiss temperature is much rougher than an ordering temperature, and can have the wrong sign where couplings compete.", "A coupling's neighbours are the number of such pairs that an atom of its first site has, on average.", "The values leave out spin–orbit coupling.", "The remaining notes are on the crystal's structure and ground state.", "Without a U, r²SCAN+rVV10 can turn an insulating oxide or halide with moments into a metal.", "The magnetic orders were compared without spin–orbit coupling, which is strong on Ir, and can change which is lowest.", "r²SCAN+rVV10 can give a metal moments that are too large, or that the real one lacks, and can choose the wrong order."], "caution": "Some of these results are doubtful; see the notes after them.", "structure": {"cell": {"a": 6.331, "b": 11.017, "c": 5.978, "beta": 110.72}, "sites": [["Cd", "2a", 0, 0, 0], ["Ir", "2a", 0, 0.3306, 0], ["Cl", "4c", 0.2229, 0.3292, 0.7652], ["Cl", "4c", 0.2293, 0.1823, 0.2458], ["Cl", "4c", 0.2273, 0.4806, 0.2436]], "relaxed_in": "r²SCAN+rVV10", "starting_structure": "a guess, made by putting other elements into another crystal's structure, and relaxing or resizing it with learned potentials"}, "values": {"curie_temperature_K": 106, "mean_field_temperature_K": 152, "curie_weiss_temperature_K": 152, "model_keeps_the_order": true, "magnon_bandwidth_meV": 139, "spin_wave_stiffness_meV_Å2": 356, "exchange_stiffness_pJ_per_m": 0.73, "mean_spins_with_what_they_induce_μB": {"Ir": 1.0}, "chief_couplings": [{"pair": "Ir–Ir", "distance_Å": 5.98, "neighbours": 2, "J_meV": 5.05}, {"pair": "Ir–Ir", "distance_Å": 6.33, "neighbours": 2, "J_meV": 6.74}, {"pair": "Ir–Ir", "distance_Å": 6.35, "neighbours": 4, "J_meV": 4.87}, {"pair": "Ir–Ir", "distance_Å": 7.0, "neighbours": 2, "J_meV": 0.59}, {"pair": "Ir–Ir", "distance_Å": 7.92, "neighbours": 4, "J_meV": 0.26}, {"pair": "Ir–Ir", "distance_Å": 10.13, "neighbours": 2, "J_meV": -1.12}, {"pair": "Ir–Ir", "distance_Å": 11.94, "neighbours": 2, "J_meV": -0.73}]}, "ground_state": {"method": "r²SCAN+rVV10", "program": "dft", "energy_above_hull_meV_per_atom": 0, "magnetic_order": "ferromagnetic", "kind_of_order_is_decided_in_this_method": false}, "notes_on_the_results": {"notes": ["An oxide or a halide without a gap is often a false metal, whose couplings can be far from the real crystal's.", "In this calculation it is a metal.", "All of one atom's couplings add up to: Ir +39.4 meV. The model fades them out between 12 and 24 Å, and each sum is of the faded ones, though the chief couplings are given whole.", "In the model this order is stable against every small turn, so no spiral, canting or other order lies lower.", "Moments this small change their size as they turn, which the model leaves out, so the temperatures may be wrong by a factor of two or more.", "The magnons are from linear spin-wave theory without anisotropy. Their stiffness is the geometric mean of three principal values that run from 200 to 530 meV Å². The higher magnons would be broadened by the electrons' spin flips. The model holds these small moments at a fixed size, so its magnons may be far off.", "The response is on a k-mesh of 525 points, with a smearing of 0.1 eV.", "A metal's distant couplings converge slowly. In our test on 142 metals of up to 16 atoms, by the force theorem, a k-mesh 1.5 times as fine, with the couplings faded out by 36 Å, changed the mean-field temperature by a median 1%. It changed those stiffnesses and magnon speeds that we would give as values by a median 3%, and one in ten by over 14%, and it reversed the order's stability against small turns in 9 of the metals.", "The remaining notes are on the crystal's structure and ground state.", "The gap with spin–orbit coupling isn't given, since it didn't pass our checks.", "The magnetic order is undecided, since the lowest states are too close to rank with confidence."]}, "run_times": {"this_property": ["r²SCAN single point (8 atoms, 80 k-points, spin-polarised, light settings): 31 s on 4 vCPUs (Intel Xeon).", "r²SCAN single point with exchange couplings (8 atoms, 525 k-points, spin-polarised): 8.4 min on 8 vCPUs (Intel Xeon).", "UppASD, classical Heisenberg Monte Carlo temperature scan with the model's ground state and spin waves (1 spin and 154 couplings per cell, supercells of some thousands of spins): 3.0 min on 2 vCPUs (AMD EPYC).", "Together these used 75 vCPU-minutes."]}}